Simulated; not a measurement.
{"material": "P4₂/mnm GeO₂(110) on F-43m InP(110)", "family": "junctions of semiconductors and insulators", "design": {"substrate": "InP", "film": "GeO2", "fit": 1}, "method": "One abrupt interface between two stoichiometric slabs in vacuum, at 0 K, with the film strained to the substrate. Indices are on the axes of each space group's standard setting. Each crystal was relaxed beforehand in r²SCAN+rVV10 in VASP. The learned potential PET-MAD ranked its faces and endings, and with D3 chose the arrangement, and but for magnetic metals and some other magnets set the film's thinning and inner displacements and each slab's far face, which DFT holds as they are. r²SCAN+rVV10 in our DFT code (PAW, 480 eV, dipole correction) relaxed up to 6 Å on each side of the interface, and the same atoms of each slab alone, for up to three pairs of endings. The values are those of the pair with the highest work of separation less the cost of its two cuts, which is the potential's less what the bare slabs gain in DFT. Band edges are those of the unstrained bulk crystals in HSE06, plus any spin–orbit shift from r²SCAN in VASP, lined up by the atoms' potentials in each slab's middle, and followed to the interface along any field there.", "check_against_measurements": {"summary": "The valence offsets were compared with published measurements on 103 pairs, whatever face was measured, and the conduction offsets on 40, many of them derived from measured gaps. They were 0.91 and 0.93 eV off (root mean square). Half of the valence offsets were within 0.38 eV, but 19 missed by over 1 eV, and the worst by 3.9 eV. Sorted afterwards, those with a face that is said to be made neutral by a partly filled plane, or with a warning of a field, did no better than predicting no change, and those with a gap of over 6 eV were about 1.2 eV off. The work and the dipole are unchecked. About a fifth of the library was added after this comparison: most of its magnets, ordered alloys and semimetals, every crystal of over 24 atoms, and those with Pr, Nd or a noble gas.", "properties": {"valence offset": {"bar": "missed, with a mean error in a change of 0.92 eV, against a bar of 0.35 and 1.76 for predicting no change", "least_change_taken_as_resolved": "0.95 eV"}, "conduction offset": {"bar": "missed, with a mean error in a change of 0.70 eV, against a bar of 0.35 and 1.42 for predicting no change", "least_change_taken_as_resolved": "0.95 eV"}}}, "known_limit": "Our DFT code often warns that a k-mesh, which is shifted off Γ, lacks the crystal's symmetry. For 107 bulk crystals with that warning, the HSE06 gaps were within 0.1 eV of VASP's. Its effect on the slabs is untested.", "warnings": ["Nothing tests how far the two crystals would react in time, or whether this interface could be grown. Other faces, endings or oxygen contents can give very different values."], "substrate": {"formula": "InP", "space_group": "F-43m", "lattice_lengths_A": [5.886, 5.886, 5.886], "face": "(110)", "cells_in_the_ending": 1, "outer_planes_before_relaxing": "InP, InP at 2.1 Å", "on_the_relaxed_bare_face": "each element's outermost atom lies at a depth of 0.0 Å for P and 0.7 Å for In", "hse06_gap_eV": 1.38, "r2scan_rvv10_gap_without_spin_orbit_coupling_eV": 1.06, "spin_orbit_coupling_included": true, "bare_ionisation_energy_eV": 5.62, "bare_electron_affinity_eV": 4.24}, "film": {"formula": "GeO2", "space_group": "P4_2/mnm", "lattice_lengths_A": [4.4, 4.4, 2.875], "face": "(110)", "cells_in_the_ending": 1, "outer_planes_before_relaxing": "O, Ge₂O₂ at 1.2 Å, O at 2.4 Å", "on_the_relaxed_bare_face": "each element's outermost atom lies at a depth of 0.0 Å for O and 1.0 Å for Ge", "note": "The lattice lengths are the unstrained crystal's, and the bare levels the strained film's.", "hse06_gap_eV": 3.75, "r2scan_rvv10_gap_without_spin_orbit_coupling_eV": 2.51, "spin_orbit_coupling_included": true, "bare_ionisation_energy_eV": 9.3, "bare_electron_affinity_eV": 5.55}, "fit": "4 cells of GeO₂(110) on 3 of InP(110), with [001] along [001], in 73.5 Å² and 210 atoms; the film is strained by +2.4% and +0.3% in the plane and −0.6% along its normal", "values": {"valence_offset_eV": -1.98, "conduction_offset_eV": 0.39, "work_of_separation_J_per_m2": 0.69, "shortest_distance_across_A": 1.7, "interface_dipole_eV": 1.7, "alignment": "straddling (type I), with the lower conduction edge in InP and the higher valence edge in InP"}, "standard_errors": {}, "definitions": {"valence_offset_eV": "The film's valence edge less the substrate's.", "conduction_offset_eV": "The film's conduction edge less the substrate's.", "work_of_separation_J_per_m2": "The energy to part the interface into two relaxed slabs, with the film still strained.", "shortest_distance_across_A": "The shortest distance between an atom of the substrate and one of the film.", "interface_dipole_eV": "How far joining raises the film's levels against the substrate's, from where a common vacuum level puts them."}, "search": ["the learned potential PET-MAD, with D3's dispersion, relaxed 32 placings, and has a work of separation of 0.76 J/m² for this one", "InP ends, before relaxing and in one cell of its face, in InP, InP at 2.1 Å", "GeO₂ ends, before relaxing and in one cell of its face, in O, Ge₂O₂ at 1.2 Å, O at 2.4 Å"], "other_endings": [], "bonding": "shortest distance across 1.70 Å (O–P, the film's atom first); contacts within 1.17 times their covalent radii and 0.7 Å of both atoms' shortest: O–P 2.7 per nm² at 1.70 Å, O–In 2.7 per nm² at 2.25 Å, Ge–In 1.4 per nm² at 2.64 Å", "structure": {"cell_A": [[0.0, 5.886, 0.0], [-12.486, 0.0, 0.0], [0.0, 0.0, 53.76]], "symbols": "In P In P In P In P In P In P In P In P In P In P In P In P In P In P In P In P In P In P In P In P In P In P In P In P In P In P In P In P In P In P In P In P In P O Ge Ge O O O O Ge Ge O O O O Ge Ge O O O O Ge Ge O O O O Ge Ge O O O O Ge Ge O O O O Ge Ge O O O O Ge Ge O O O O Ge Ge O O O O Ge Ge O O O O Ge Ge O O O O Ge Ge O O O O Ge Ge O O O O Ge Ge O O O O Ge Ge O O O O Ge Ge O O O O Ge Ge O O O O Ge Ge O O O O Ge Ge O O O O Ge Ge O O O O Ge Ge O O O O Ge Ge O O O O Ge Ge O O O O Ge Ge O O O", "substrate_atoms": 66, "positions_from_the_learned_potential_A": [[-8.33, 5.47, 7.31], [-6.24, 4.23, 6.65], [-6.24, 2.93, 8.87], [-8.32, 1.47, 8.97], [-8.32, 5.87, 11.06], [-6.24, 4.38, 11.0], [-6.24, 2.94, 13.11], [-8.32, 1.47, 13.11], [-8.32, 0.0, 15.19], [-6.24, 4.41, 15.19], [-6.24, 2.94, 17.27], [-8.32, 1.47, 17.27], [-8.32, 0.0, 19.35], [-6.24, 4.41, 19.35], [-6.24, 2.94, 21.43], [-8.32, 1.47, 21.43], [-8.33, 5.84, 23.48], [-6.25, 4.39, 23.55], [-6.26, 2.84, 25.59], [-8.33, 1.37, 25.59], [-8.32, 0.04, 27.75], [-6.16, 4.36, 27.64], [-4.16, 5.47, 7.31], [-2.08, 4.23, 6.65], [-2.08, 2.93, 8.87], [-4.16, 1.47, 8.97], [-4.16, 5.87, 11.06], [-2.08, 4.38, 11.0], [-2.08, 2.94, 13.11], [-4.16, 1.47, 13.11], [-4.16, 0.0, 15.19], [-2.08, 4.41, 15.19], [-2.08, 2.94, 17.27], [-4.16, 1.47, 17.27], [-4.16, 0.0, 19.35], [-2.08, 4.41, 19.35], [-2.08, 2.94, 21.43], [-4.16, 1.47, 21.43], [-4.16, 5.87, 23.47], [-2.08, 4.43, 23.51], [-2.08, 3.09, 25.67], [-4.1, 1.57, 25.47], [-4.19, 0.03, 27.39], [-2.08, 4.51, 27.81], [-0.0, 5.47, 7.31], [-10.41, 4.23, 6.65], [-10.4, 2.93, 8.87], [-12.48, 1.47, 8.97], [-12.48, 5.87, 11.06], [-10.4, 4.38, 11.0], [-10.41, 2.94, 13.11], [0.0, 1.47, 13.11], [0.0, 0.0, 15.19], [-10.41, 4.41, 15.19], [-10.41, 2.94, 17.27], [0.0, 1.47, 17.27], [0.0, 0.0, 19.35], [-10.41, 4.41, 19.35], [-10.41, 2.94, 21.43], [0.0, 1.47, 21.43], [-0.0, 5.87, 23.47], [-10.4, 4.39, 23.56], [-10.39, 2.83, 25.59], [-0.07, 1.57, 25.47], [-12.45, 0.03, 27.38], [-10.49, 4.35, 27.64], [-8.33, 3.9, 47.11], [-5.21, 3.9, 45.75], [-8.33, 5.37, 46.06], [-6.36, 5.37, 46.04], [-4.05, 5.37, 46.03], [-8.33, 3.9, 44.69], [-5.21, 3.9, 43.96], [-8.33, 3.9, 42.83], [-5.21, 5.37, 42.73], [-3.32, 5.37, 42.78], [-7.1, 5.37, 42.78], [-5.21, 3.9, 41.58], [-8.33, 3.9, 40.89], [-5.21, 3.9, 39.69], [-8.33, 5.37, 39.69], [-6.42, 5.36, 39.69], [-4.0, 5.37, 39.69], [-8.33, 3.9, 38.49], [-5.21, 3.9, 37.8], [-8.33, 3.9, 36.6], [-5.21, 5.37, 36.6], [-3.3, 5.36, 36.6], [-7.12, 5.37, 36.6], [-5.21, 3.9, 35.4], [-8.33, 3.9, 34.71], [-5.2, 3.89, 33.53], [-8.33, 5.39, 33.53], [-6.41, 5.36, 33.47], [-3.98, 5.37, 33.48], [-8.33, 3.87, 32.4], [-5.1, 3.87, 31.55], [-8.33, 3.88, 30.65], [-5.25, 5.39, 30.48], [-3.3, 5.45, 30.36], [-7.1, 5.25, 30.49], [-5.28, 3.93, 29.09], [-2.09, 3.9, 47.11], [-11.45, 3.9, 45.75], [-2.09, 5.37, 46.06], [-0.12, 5.37, 46.04], [-10.3, 5.37, 46.03], [-2.09, 3.9, 44.69], [-11.45, 3.9, 43.96], [-2.09, 3.9, 42.83], [-11.45, 5.37, 42.73], [-9.56, 5.37, 42.78], [-0.86, 5.37, 42.78], [-11.45, 3.9, 41.58], [-2.09, 3.9, 40.89], [-11.45, 3.9, 39.69], [-2.09, 5.37, 39.69], [-0.18, 5.36, 39.69], [-10.24, 5.37, 39.69], [-2.08, 3.9, 38.49], [-11.45, 3.9, 37.8], [-2.09, 3.9, 36.6], [-11.45, 5.37, 36.6], [-9.54, 5.36, 36.6], [-0.87, 5.37, 36.6], [-11.45, 3.9, 35.4], [-2.09, 3.9, 34.71], [-11.46, 3.89, 33.53], [-2.09, 5.35, 33.54], [-0.19, 5.37, 33.48], [-10.25, 5.36, 33.47], [-2.09, 3.89, 32.24], [-11.55, 3.87, 31.56], [-2.09, 3.93, 30.3], [-11.41, 5.39, 30.48], [-9.55, 5.25, 30.5], [-0.87, 5.45, 30.36], [-11.37, 3.93, 29.09], [-8.33, 0.95, 47.11], [-5.21, 0.95, 45.75], [-8.33, 2.43, 46.06], [-6.36, 2.43, 46.04], [-4.05, 2.43, 46.03], [-8.33, 0.95, 44.69], [-5.21, 0.95, 43.96], [-8.33, 0.95, 42.83], [-5.21, 2.42, 42.73], [-3.32, 2.43, 42.78], [-7.1, 2.43, 42.78], [-5.21, 0.95, 41.58], [-8.33, 0.95, 40.89], [-5.21, 0.95, 39.69], [-8.33, 2.43, 39.69], [-6.42, 2.42, 39.69], [-4.0, 2.43, 39.69], [-8.33, 0.95, 38.49], [-5.21, 0.95, 37.8], [-8.33, 0.95, 36.6], [-5.21, 2.43, 36.6], [-3.3, 2.42, 36.6], [-7.12, 2.43, 36.6], [-5.21, 0.95, 35.4], [-8.33, 0.95, 34.71], [-5.21, 0.96, 33.54], [-8.33, 2.4, 33.55], [-6.41, 2.43, 33.49], [-3.98, 2.43, 33.5], [-8.33, 0.97, 32.27], [-5.21, 0.98, 31.62], [-8.33, 0.95, 30.23], [-5.23, 2.39, 30.36], [-3.28, 2.4, 30.21], [-7.12, 2.51, 30.33], [-5.24, 0.9, 29.19], [-2.09, 0.95, 47.11], [-11.45, 0.95, 45.75], [-2.09, 2.43, 46.06], [-0.12, 2.43, 46.04], [-10.3, 2.43, 46.03], [-2.09, 0.95, 44.69], [-11.45, 0.95, 43.96], [-2.09, 0.95, 42.83], [-11.45, 2.42, 42.73], [-9.56, 2.43, 42.78], [-0.86, 2.43, 42.78], [-11.45, 0.95, 41.58], [-2.09, 0.95, 40.89], [-11.45, 0.95, 39.69], [-2.09, 2.43, 39.69], [-0.18, 2.42, 39.69], [-10.24, 2.43, 39.69], [-2.08, 0.95, 38.49], [-11.45, 0.95, 37.8], [-2.09, 0.95, 36.6], [-11.45, 2.43, 36.6], [-9.54, 2.42, 36.6], [-0.87, 2.43, 36.6], [-11.45, 0.95, 35.4], [-2.09, 0.95, 34.71], [-11.45, 0.96, 33.54], [-2.09, 2.45, 33.55], [-0.19, 2.43, 33.5], [-10.25, 2.43, 33.49], [-2.09, 0.98, 32.35], [-11.45, 0.98, 31.62], [-2.09, 0.99, 30.59], [-11.42, 2.39, 30.36], [-9.54, 2.51, 30.33], [-0.89, 2.4, 30.22], [-11.42, 0.9, 29.19]], "relaxed_positions_A": [[-8.33, 5.47, 7.31], [-6.24, 4.23, 6.65], [-6.24, 2.93, 8.87], [-8.32, 1.47, 8.97], [-8.32, 5.87, 11.06], [-6.24, 4.38, 11.0], [-6.24, 2.94, 13.11], [-8.32, 1.47, 13.11], [-8.32, 0.0, 15.19], [-6.24, 4.41, 15.19], [-6.24, 2.94, 17.27], [-8.32, 1.47, 17.27], [-8.32, 0.0, 19.35], [-6.24, 4.41, 19.35], [-6.24, 2.94, 21.43], [-8.32, 1.47, 21.43], [-8.32, 5.85, 23.49], [-6.25, 4.37, 23.57], [-6.26, 2.85, 25.65], [-8.32, 1.36, 25.61], [-8.32, 0.02, 27.8], [-6.07, 4.47, 27.61], [-4.16, 5.47, 7.31], [-2.08, 4.23, 6.65], [-2.08, 2.93, 8.87], [-4.16, 1.47, 8.97], [-4.16, 5.87, 11.06], [-2.08, 4.38, 11.0], [-2.08, 2.94, 13.11], [-4.16, 1.47, 13.11], [-4.16, 0.0, 15.19], [-2.08, 4.41, 15.19], [-2.08, 2.94, 17.27], [-4.16, 1.47, 17.27], [-4.16, 0.0, 19.35], [-2.08, 4.41, 19.35], [-2.08, 2.94, 21.43], [-4.16, 1.47, 21.43], [-4.18, 5.86, 23.48], [-2.08, 4.45, 23.48], [-2.08, 3.07, 25.61], [-4.1, 1.56, 25.46], [-4.0, 0.11, 27.47], [-2.08, 4.37, 27.77], [-0.0, 5.47, 7.31], [-10.41, 4.23, 6.65], [-10.4, 2.93, 8.87], [-12.48, 1.47, 8.97], [-12.48, 5.87, 11.06], [-10.4, 4.38, 11.0], [-10.41, 2.94, 13.11], [0.0, 1.47, 13.11], [0.0, 0.0, 15.19], [-10.41, 4.41, 15.19], [-10.41, 2.94, 17.27], [0.0, 1.47, 17.27], [0.0, 0.0, 19.35], [-10.41, 4.41, 19.35], [-10.41, 2.94, 21.43], [0.0, 1.47, 21.43], [0.02, 5.86, 23.48], [-10.39, 4.37, 23.57], [-10.39, 2.85, 25.65], [-0.06, 1.56, 25.46], [-12.65, 0.11, 27.47], [-10.58, 4.47, 27.61], [-8.33, 3.92, 47.09], [-5.2, 3.92, 45.73], [-8.32, 5.39, 46.04], [-6.36, 5.4, 46.02], [-4.05, 5.4, 46.02], [-8.33, 3.92, 44.67], [-5.2, 3.92, 43.94], [-8.32, 3.92, 42.81], [-5.2, 5.39, 42.71], [-3.31, 5.39, 42.76], [-7.1, 5.39, 42.76], [-5.2, 3.92, 41.56], [-8.32, 3.92, 40.88], [-5.2, 3.92, 39.67], [-8.32, 5.39, 39.68], [-6.41, 5.39, 39.68], [-3.99, 5.4, 39.67], [-8.32, 3.92, 38.47], [-5.2, 3.92, 37.78], [-8.32, 3.92, 36.58], [-5.2, 5.39, 36.58], [-3.29, 5.39, 36.58], [-7.11, 5.4, 36.58], [-5.2, 3.92, 35.38], [-8.32, 3.92, 34.69], [-5.2, 3.92, 33.5], [-8.32, 5.42, 33.51], [-6.42, 5.4, 33.48], [-4.02, 5.39, 33.47], [-8.32, 3.9, 32.37], [-5.23, 3.9, 31.58], [-8.33, 3.91, 30.62], [-5.19, 5.42, 30.48], [-3.35, 5.35, 30.38], [-7.1, 5.3, 30.43], [-5.34, 3.97, 29.06], [-2.08, 3.92, 47.09], [-11.45, 3.92, 45.73], [-2.08, 5.39, 46.04], [-0.11, 5.4, 46.02], [-10.29, 5.4, 46.02], [-2.08, 3.92, 44.67], [-11.45, 3.92, 43.94], [-2.08, 3.92, 42.81], [-11.45, 5.39, 42.71], [-9.55, 5.39, 42.76], [-0.85, 5.39, 42.76], [-11.45, 3.92, 41.56], [-2.08, 3.92, 40.88], [-11.45, 3.92, 39.67], [-2.08, 5.39, 39.68], [-0.17, 5.39, 39.68], [-10.23, 5.4, 39.67], [-2.08, 3.92, 38.47], [-11.45, 3.92, 37.78], [-2.08, 3.92, 36.58], [-11.45, 5.39, 36.58], [-9.54, 5.39, 36.58], [-0.87, 5.4, 36.58], [-11.45, 3.92, 35.38], [-2.08, 3.92, 34.69], [-11.45, 3.92, 33.5], [-2.08, 5.43, 33.45], [-0.15, 5.39, 33.46], [-10.22, 5.39, 33.48], [-2.08, 3.93, 32.29], [-11.42, 3.9, 31.58], [-2.08, 3.99, 30.44], [-11.46, 5.42, 30.48], [-9.55, 5.3, 30.43], [-0.81, 5.35, 30.38], [-11.31, 3.97, 29.06], [-8.33, 0.98, 47.09], [-5.2, 0.98, 45.73], [-8.32, 2.45, 46.04], [-6.36, 2.45, 46.02], [-4.05, 2.45, 46.02], [-8.33, 0.98, 44.67], [-5.2, 0.98, 43.94], [-8.32, 0.98, 42.81], [-5.2, 2.45, 42.71], [-3.31, 2.45, 42.76], [-7.1, 2.45, 42.76], [-5.2, 0.98, 41.56], [-8.32, 0.98, 40.88], [-5.2, 0.98, 39.67], [-8.32, 2.45, 39.68], [-6.41, 2.45, 39.68], [-3.99, 2.46, 39.67], [-8.32, 0.98, 38.47], [-5.2, 0.98, 37.78], [-8.32, 0.98, 36.58], [-5.2, 2.45, 36.58], [-3.29, 2.45, 36.58], [-7.11, 2.46, 36.58], [-5.2, 0.98, 35.38], [-8.32, 0.98, 34.69], [-5.2, 0.99, 33.5], [-8.33, 2.43, 33.52], [-6.43, 2.45, 33.5], [-4.0, 2.46, 33.49], [-8.32, 0.99, 32.24], [-5.26, 1.01, 31.62], [-8.32, 0.98, 30.26], [-5.2, 2.44, 30.36], [-3.34, 2.59, 30.29], [-7.13, 2.52, 30.29], [-5.17, 0.95, 29.2], [-2.08, 0.98, 47.09], [-11.45, 0.98, 45.73], [-2.08, 2.45, 46.04], [-0.11, 2.45, 46.02], [-10.29, 2.45, 46.02], [-2.08, 0.98, 44.67], [-11.45, 0.98, 43.94], [-2.08, 0.98, 42.81], [-11.45, 2.45, 42.71], [-9.55, 2.45, 42.76], [-0.85, 2.45, 42.76], [-11.45, 0.98, 41.56], [-2.08, 0.98, 40.88], [-11.45, 0.98, 39.67], [-2.08, 2.45, 39.68], [-0.17, 2.45, 39.68], [-10.23, 2.46, 39.67], [-2.08, 0.98, 38.47], [-11.45, 0.98, 37.78], [-2.08, 0.98, 36.58], [-11.45, 2.45, 36.58], [-9.54, 2.45, 36.58], [-0.87, 2.46, 36.58], [-11.45, 0.98, 35.38], [-2.08, 0.98, 34.69], [-11.45, 0.98, 33.5], [-2.08, 2.43, 33.46], [-0.15, 2.46, 33.49], [-10.23, 2.45, 33.51], [-2.08, 1.0, 32.27], [-11.4, 1.01, 31.62], [-2.08, 1.09, 29.91], [-11.45, 2.43, 30.36], [-9.52, 2.52, 30.29], [-0.82, 2.59, 30.29], [-11.47, 0.95, 29.2]], "largest_force_eV_per_A": 0.179}, "run_times": ["structure search with the learned potential PET-MAD and D3 (210 atoms): 625 s on 16 vCPUs (AMD EPYC).", "r²SCAN+rVV10 potentials and edges of a bulk crystal in our DFT code, 2 runs (2 to 6 atoms): 4 to 13 s each on 16 vCPUs (AMD EPYC, Intel Xeon).", "HSE06 band edges of a bulk crystal in our DFT code, 2 runs (2 to 6 atoms): 5 to 19 s each on 16 vCPUs (AMD EPYC, Intel Xeon).", "r²SCAN+rVV10 relaxation of a slab in our DFT code, 4 runs (66 to 210 atoms): 89 to 3,155 s each on 16 vCPUs (AMD EPYC, Intel Xeon).", "r²SCAN+rVV10 single point of a slab in our DFT code, 3 runs (66 to 210 atoms): 33 to 227 s each on 16 vCPUs (AMD EPYC)."]}